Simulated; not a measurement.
{"property": "binding of a point defect to a dislocation", "host": "Ru", "host_structure": "hcp", "dislocation": "basal ⟨a⟩ edge dislocation", "burgers_vector": "1/3⟨11-20⟩, 2.69 Å long", "line": "⟨1-100⟩", "glide_plane": "(0001)", "defect": "Pt in place of Ru", "series": ["Substitutes for Ru, and its vacancy, at the basal ⟨a⟩ edge dislocation in Ru, by defect", "Pt in place of Ru at the dislocations of Ru, by dislocation", "Substitutional Pt at the basal ⟨a⟩ edge dislocation in hcp elements, by host"], "definition": "The defect's energy in the perfect crystal less that at its best place found at the core, each over the same cell without it, so that a positive value means attraction. The defect is defined by the atoms added and removed, and may take any shape.", "cell": "A periodic cell of 744 atoms, 9.3 Å long along the line, has two straight dislocations of opposite sign. Each lies 23 Å from the nearest other, and the cell was strained to cancel its mean normal stresses across the line, which leaves shear stresses of up to 1.7 GPa. Like dislocations repeat every 42 Å on a glide plane, which makes a split or spread core narrower than a lone one. One dislocation takes the defect.", "method": "Plane-wave PAW DFT in our DFT code, at 0 K, with no vibrations or spin–orbit coupling. Every run has a cutoff of 330 eV (the middle of its fade, and below the program's default for many elements), with our DFT code's larger frozen core for Ru, and Gaussian smearing of 0.25 eV. PBEsol relaxed the structures, at its own lattice. The values in r²SCAN and RPBE are single points on those, scaled to each one's own volume. Each supercell's energy follows our DFT code's search for lower electronic states, magnetic ones included. The reference is a perfect supercell of 256 atoms with the same length along the line. Forces are under 0.02 eV/Å, with the atoms over 11 Å across the line from the defect held, on a 1×1×2 k-mesh that is shifted by a quarter step. Half-shifted meshes of 2×3×7 and 3×3×7 in the two cells, run from the same moments with no new search, change PBEsol's binding by +0.01 eV, which is added to each method's value. They also decide between places within 0.08 eV.", "search": "At the core the learned potential PET-MAD made 47 relaxations, from unlike sites and from random leaps. DFT relaxed 6 structures: the lowest of those and some sites picked for their strain or bonding. The perfect crystal was searched likewise, with 1 in DFT.", "known_errors": "This kind of calculation narrowly missed its check against measurements. r²SCAN gave 9 of 13 bindings within a factor of 1.5 (median error 18%), while H in Al, N in Fe, O in Ta and Ag in Al were 36 to 70% too weak. Differences between like cases had 13 of 16 signs right, but a median error of 53%, where 50% was allowed. That covers only the hosts Al, Fe, Ni, Cu, Ag, Ta and W. In a test with embedded-atom potentials, this cell bound a vacancy 35% more strongly in Mg and 9% more strongly in Zr than a cell over twice as wide. In 5 DFT repeats, a line at least half as long again changed the binding by 0.015 eV (3%) on average. In 11 random cases, a search twice as wide and from another seed changed none by over 0.03 eV (3%). On nine bindings in Al, Cu, Mo and W, eight of them in smaller cells, r²SCAN in VASP differed by 0.012 eV (2%) on average, and by at most 0.035 eV (9%). On 27 in Al, Nb and Ta it differed by 0.029 eV (4%) on average, and most for Fe, whose moments differed too: by 0.12 eV (14%) in Ta, and by 0.23 eV in Nb, where our DFT code found no binding. In 58 tests of r²SCAN, PBEsol and RPBE on small cells, these settings gave forces within 0.5% of those at 600 eV with the default cores.", "binding_energy_eV": {"PBEsol": 0.62, "r²SCAN": 0.73, "RPBE": 0.66}, "agreement": "All find attraction. They span 0.11 eV, or 16% of their mean size.", "by_place": {"about": "PBEsol's binding at each unlike place that it relaxed, on the relaxations' mesh, plus the finer meshes' change of the best place's binding. So the other rows can be 0.1 eV off.", "columns": ["x from the core's middle (Å)", "y", "the clean site's volume (% over the crystal's)", "nearest atoms", "binding (eV)"], "rows": [[0.4, 1.8, 8.9, "11 Ru at 2.58–3.08 Å", 0.62], [-1.2, 1.8, 11.2, "11 Ru at 2.59–3.03 Å", 0.56], [3.3, 1.8, 12.0, "13 Ru at 2.61–3.23 Å", 0.4], [-3.5, -0.4, -2.5, "11 Ru at 2.53–2.72 Å", 0.12], [8.3, -10.9, -0.2, "12 Ru at 2.65–2.71 Å", -0.01, "between the dislocations"], [-2.3, -2.6, -5.0, "12 Ru at 2.58–2.70 Å", -0.18]]}, "structures_in_PBEsol": {"about": "Of the main states. Atoms are given in Å from the guest, with z along the line, and at the core y normal to (0001). The crystal's nearest neighbours are 2.66 Å apart. A Löwdin charge depends on its basis, and suits only a comparison of the two places.", "clean_core": {"atoms_unlike_the_crystal's_by_common_neighbour_analysis_in_4.66_ang_of_line": {"fcc": 4, "other": 10}}, "at_the_core": {"ang_from_the_core's_middle": 1.8, "side": "away from the extra half-plane (stretched)", "clean_site's_Voronoi_volume_percent_over_the_crystal's": 8.9, "nearest_atoms": "11 Ru at 2.58–3.08 Å", "ang_off_its_site": 0.31, "host_atoms_that_moved_over_0.3_bonds": 0, "Lowdin_charge_e": 0.25, "moment_added_to_the_cell_muB": 0.0, "atoms": ["Pt 0.00 0.00 0.00", "Ru -0.17 -2.33 -1.08", "Ru -0.11 2.06 1.57", "Ru 1.42 2.09 -0.82", "Ru -1.60 2.05 -0.81", "Ru 1.07 -2.27 1.25", "Ru 1.66 0.00 2.31", "Ru 1.66 0.01 -2.38", "Ru -1.37 -2.27 1.25", "Ru -1.91 -0.03 2.32", "Ru -1.91 -0.02 -2.35", "Ru 3.08 0.04 -0.08", "Ru -3.29 0.04 -0.07", "Ru 2.31 -2.23 -1.04", "Ru -2.62 -2.25 -1.04", "Ru -0.11 2.01 -3.10", "Ru 2.83 2.13 1.49"]}, "in_the_perfect_crystal": {"nearest_atoms": "12 Ru at 2.66–2.71 Å", "ang_off_its_site": 0.0, "host_atoms_that_moved_over_0.3_bonds": 0, "Lowdin_charge_e": 0.37, "moment_added_to_the_cell_muB": 0.0, "atoms": ["Pt 0.00 0.00 0.00", "Ru 0.00 2.15 1.56", "Ru 0.00 -2.15 1.56", "Ru 1.36 -2.15 -0.79", "Ru 1.35 2.15 -0.79", "Ru -1.36 -2.15 -0.79", "Ru -1.36 2.15 -0.79", "Ru 1.35 0.00 2.35", "Ru -1.36 0.00 -2.34", "Ru 1.36 0.00 -2.35", "Ru -1.35 0.00 2.35", "Ru -2.71 0.00 0.00", "Ru 2.71 0.00 0.00", "Ru 2.69 -2.13 1.55", "Ru 2.69 2.13 1.55", "Ru -2.69 -2.13 1.55", "Ru -2.69 2.13 1.55", "Ru 0.00 -2.13 -3.11", "Ru 0.00 2.13 -3.11"]}}, "run_times": ["PBEsol relaxation of the host alone in the dipole's cell, with a search for lower electronic states, in our DFT code (744 atoms): 293 s on one H200.", "a search of a defect's sites and shapes, with the learned potential PET-MAD, 2 runs (256 to 744 atoms): 61 to 178 s each on 16 vCPUs (Intel Xeon).", "PBEsol relaxation of the defect in the dipole's cell, with a search for lower electronic states, in our DFT code, 6 runs (744 atoms): 198 to 245 s each on one H200.", "PBEsol single point of the host alone in the dipole's cell, on a finer mesh, in our DFT code (744 atoms): 172 s on one H200.", "PBEsol single point of the defect in the dipole's cell, on a finer mesh, in our DFT code, 2 runs (744 atoms): 180 to 185 s each on one H200.", "r²SCAN single point of the defect in the dipole's cell, with a search for lower electronic states, in our DFT code (744 atoms): 337 s on one H200.", "r²SCAN single point of the host alone in the dipole's cell, with a search for lower electronic states, in our DFT code (744 atoms): 313 s on one H200.", "RPBE single point of the defect in the dipole's cell, with a search for lower electronic states, in our DFT code (744 atoms): 187 s on one H200.", "RPBE single point of the host alone in the dipole's cell, with a search for lower electronic states, in our DFT code (744 atoms): 185 s on one H200.", "PBEsol relaxation of the host alone in the perfect supercell, with a search for lower electronic states, in our DFT code (256 atoms): 671 s on 16 vCPUs (AMD EPYC).", "PBEsol relaxation of the defect in the perfect supercell, with a search for lower electronic states, in our DFT code (256 atoms): 1,048 s on 16 vCPUs (AMD EPYC).", "PBEsol single point of the host alone in the perfect supercell, on a finer mesh, in our DFT code (256 atoms): 28 s on one H200.", "PBEsol single point of the defect in the perfect supercell, on a finer mesh, in our DFT code (256 atoms): 30 s on one H200.", "r²SCAN single point of the defect in the perfect supercell, with a search for lower electronic states, in our DFT code (256 atoms): 1,653 s on 16 vCPUs (AMD EPYC).", "r²SCAN single point of the host alone in the perfect supercell, with a search for lower electronic states, in our DFT code (256 atoms): 1,040 s on 16 vCPUs (AMD EPYC).", "RPBE single point of the defect in the perfect supercell, with a search for lower electronic states, in our DFT code (256 atoms): 952 s on 16 vCPUs (AMD EPYC).", "RPBE single point of the host alone in the perfect supercell, with a search for lower electronic states, in our DFT code (256 atoms): 582 s on 16 vCPUs (AMD EPYC)."]}